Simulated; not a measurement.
{"film": "amorphous In₂O₃", "defect": "one added O", "series": "Added O atoms in amorphous In₂O₃, from site to site", "method": "Plane-wave PAW DFT in our DFT code, at the one k-point (¼, ¼, ¼) and at the film's own fixed lattice. r²SCAN found the structures, with the middle of a smooth cutoff at 330 eV in the searches and then at 540 eV. HSE06, DD-PBE0 and HISS are single points at those structures, at 510 eV. DD-PBE0 has 1/ε∞ = 0.243 of exact exchange, by the film's calculated ε∞, and HISS is a double range-separated hybrid. An even number of electrons was relaxed without spin, and then tested for a lower magnetic state in r²SCAN, but in the hybrids only at a peroxide's saddles with a narrow gap. \"HSE06, relaxed\" is no single point, but has each structure converged again in HSE06. At each charge DFT relaxed starting structures about the site. Where a first round of those gave a form of the wanted sort, with an even number of electrons, a learned potential proposed more. The lowest form of that sort was taken, which needn't be the lowest in the cell. Where hops were searched, it then settled, step by step, into any lower minimum that it reaches with its charge kept, either over less than 0.2 eV or, if that minimum is no hop away, by a way no higher than its lowest hop. The film wasn't annealed about it. At −2 the added O is an oxide ion like the rest, and is taken to be the one that is left over when all O are matched to the perfect film's sites by the least movement. At 0 two O are bonded, as a peroxide. The first starts lay within about 3.5 Å of the chosen O, and were followed wherever they relaxed to. The charge −1, which has one hole within 4.2 Å of the added O, was searched from their forms. A single hole counts as trapped if two atoms have at least 0.45 of its spin in r²SCAN, by Hirshfeld's moments. r²SCAN tends to spread a hole, and to distort the film too little about it. It may find none where a hybrid would, and the hybrids' single points may bind one too weakly. That, or a missed form, would make the correlation energy U too low. So a hole was also relaxed in HSE06 directly, with the metals pushed back from one O near the defect, and the spin set there. It began from r²SCAN's lowest minimum, or from the form with no hole, and r²SCAN's starts may include its result. In \"HSE06, relaxed\", levels and comparisons between sites take the lower of the two forms, unless that hole went over 4.2 Å away. Where it's over 0.1 eV the lower, those comparisons leave out the other methods' values that involve this charge, as a film's means always do. They leave out those values in every method where HSE06's hole didn't stay at the defect, and r²SCAN's lies over 0.2 eV above one that spread or went elsewhere. A hop moves the defect by over 1.5 Å, or changes which anions are bonded to each other. It keeps its charge all the way, and in r²SCAN has a barrier back of at least 0.15 eV. Ways on which the charge leaves for a band weren't aimed at, and don't count. An oxide ion often moves by pushing on the next, so any O within 3 Å of it may make that move. But where the spare's own place moves no more than 1.5 Å, it's called a rearrangement, and isn't ranked among the ion's hops. A peroxide's paths were searched without spin, so a lower one on which its two holes part would be missed. A hop's barrier is r²SCAN's highest saddle over the start, with no zero-point energy or correction for images. Where it has several, those within 0.1 eV of that one were tested too, and some lower ones, as where its prefactor is large. So was every saddle at which a peroxide's bond is over 1.6 Å long, or shared with a third O, as the hybrids raise those. Its rate adds the waiting time over any of them that lengthens the wait by a quarter or more in some method. An untested one may still be the slowest. A rate is along that one way, and counts no time in any minimum but the start. A hop's end may fall further. A single hop may be undone, so these aren't the activation energies of diffusion. Climbing-image nudged elastic bands (NEBs) ran towards the likeliest neighbouring minima. A saddle was sought at each hump, and any that converged was relaxed down both sides, until saddles, or NEBs with no hump, joined the two ends, or a few rounds had run. The lowest hops found are given, with each sort of end in turn. Rates are from harmonic transition-state theory with quantum modes and no thermal expansion, times Skodje and Truhlar's tunnelling factor for a parabolic barrier. A prefactor is one saddle's rate divided by exp(−barrier/kT), so it includes the zero-point energy, which the barrier leaves out. Every method's rate has r²SCAN's prefactor, in which any other mode within 15 cm⁻¹ of zero counts as 15. The modes are the whole cell's, at the lower cutoff. Structures and charges are r²SCAN's. A way that was still unjoined after a few rounds of NEBs was dropped, unless those put it under every joined hop, in which case more were run. In, Ga and Zn count as bonded to O, F or N within 2.65, 2.35 and 2.5 Å, and to Cl within 0.35 more. Two anions are bonded within 2.1 Å, or 2.3 with Cl. A metal's count of O leaves out an added O₂. Its bond to O is broken or made if it passes that length by 0.15 Å on both sides.", "film's_making": "The film is modelled by 7 cubic, periodic and stoichiometric cells of 180 atoms, with no surface and no hydrogen of their own. A learned potential cooled each from a melt, at 30 K/ps from 1,900 to 700 K, at no pressure. Most compositions were cooled more slowly, but those like this one then tend to crystallise. 5 more of this film's cells were dropped for beginning to crystallise. r²SCAN relaxed the cells to zero pressure, though a cube keeps a shear stress of about 1 GPa, and aged them: it put a vacancy (neutral, and +2) or a proton at each O, or a hydride beside each metal atom, relaxed, undid that and relaxed again, and kept any form that was over 0.04 eV lower with no O–O or metal–metal bond. A wider search can still find lower ones. A sputtered or ALD film isn't made so, and its structure may differ.", "known_errors": "At 14 sites of seven such defects in two compositions, r²SCAN's search was repeated with about twice the starts and paths. Two, of F and Cl in an O's place, found lower starts and hadn't ended. Of the others' 14 lowest barriers, eight stayed within 0.05 eV, and six fell, by 3 to 23%, so a lower hop is often missed. Converged again in cells four times as large, in r²SCAN at the lower cutoff, 13 barriers moved by 0.06 eV (root mean square; 4% of their mean), and one of them by about 20%. Another, which moves 26 atoms, didn't converge there. At the same structures, 94 r²SCAN barriers, none of them O₂'s, differed in VASP by 0.05 eV (root mean square; 4% of their mean), and the oxide ion's by 9%. Against the RPA at the same structures, 131 barriers of F, Cl, N₂ and the oxide ion differed by 8% in r²SCAN, 4% in HSE06, 5% in DD-PBE0 and 14% in HISS (root mean squares, over their mean of 1.3 eV). But 31 of a peroxide were on average 5% under the RPA's in r²SCAN, and 28% over it in HSE06, 33% in DD-PBE0 and 55% in HISS. These defects' prefactors weren't tested, and nor was the harmonic approximation.", "lab_check": "We know of no measured barrier or rate that is surely this defect's, so these values are unchecked.", "cell": {"atoms": "In72 O108", "side_Å": 13.46, "film's_density_g/cm³": 6.77}, "site": "cell 1, site 115, an O that was chosen at random, apart from its cell's others, though its defect then led to a lower form of the cell", "charges": [{"charge": "−2", "start": {"it_is": "an oxide ion", "its_anions": [{"atom": "O", "its_metals_(and_how_many_O_each_has)": "In at 2.15 Å (5 O), In at 2.16 Å (5 O), In at 2.21 Å (5 O), In at 2.54 Å (7 O)", "Bader_charge_e": -1.29}]}, "other_charges'_lowest_forms,_with_electrons_at_the_conduction_edge": {"0": {"away_Å": 1.7, "over_this_start,_with_that_move_but_no_barrier_eV": {"r²SCAN": 0.99, "HSE06": 1.1, "DD-PBE0": 1.66, "HISS": 1.96, "HSE06, relaxed": 1.16}}, "−1": {"away_Å": 0.5, "over_this_start,_with_that_move_but_no_barrier_eV": {"r²SCAN": 0.76, "HSE06": 1.03, "DD-PBE0": 1.32, "HISS": 1.5, "HSE06, relaxed": 1.06}}}, "search": "22 relaxations at neighbouring places, 25 NEBs and 25 saddles, some of which may be the same", "hops": [{"hop": "the spare oxide ion moves on", "the_spare's_place_moves,_whichever_O_takes_it,_by_Å": 5.75, "saddles_on_the_way": 4, "film's_change": {"furthest_move": "O by 2.49 Å", "move_over_0.5_Å": "13 O and 3 In", "bonds_broken": "13 In–O", "bonds_made": "10 In–O"}, "saddle": {"its_unstable_mode_moves_most": "O", "moving_O's_metals": "In at 1.99 Å (5 O), In at 2.01 Å (5 O)", "atoms_within_3.5_Å_of_the_moving_O_xyz": "O 0.00 0.00 0.00; In 0.50 1.91 -0.23; In -1.75 -0.98 -0.13; O 1.85 -0.86 2.00; O 1.97 -1.83 -1.19; O 2.64 1.43 -0.50; O -2.92 0.44 0.94; In 3.13 -0.59 0.17; In 1.02 0.88 2.90; O -1.73 -2.01 1.80; O 1.47 2.48 1.64; O -0.33 2.63 -2.00; O -3.03 -0.31 -1.68; In 1.09 -1.44 -2.98; O -1.67 -2.99 -0.68", "imaginary_wavenumber_cm⁻¹": 91}, "end": {"it_is": "an oxide ion", "its_anions": [{"atom": "O", "its_metals_(and_how_many_O_each_has)": "In at 2.11 Å (6 O), In at 2.13 Å (5 O), In at 2.18 Å (6 O), In at 2.20 Å (6 O)", "Bader_charge_e": -1.29}]}, "end_over_the_start_eV": {"r²SCAN": 1.16, "HSE06": 0.92, "DD-PBE0": 0.94, "HISS": 0.71, "HSE06, relaxed": 0.91}, "barrier_eV": {"r²SCAN": 1.31, "HSE06": 1.03, "DD-PBE0": 1.05, "HISS": 0.79, "HSE06, relaxed": 1.02}, "barrier's_range_across_methods": {"eV": 0.52, "percent_of_their_mean": 50}, "zero-point_change_eV": 0.09, "rates": {"100 °C": {"prefactor_THz": 0.028, "log10_of_the_rate_per_second": {"r²SCAN": -7.3, "HSE06": -3.5, "DD-PBE0": -3.7, "HISS": -0.2, "HSE06, relaxed": -3.4}, "range_in_decades": 7.1}, "250 °C": {"prefactor_THz": 0.044, "log10_of_the_rate_per_second": {"r²SCAN": -2.0, "HSE06": 0.7, "DD-PBE0": 0.5, "HISS": 3.0, "HSE06, relaxed": 0.8}, "range_in_decades": 5.0}, "400 °C": {"prefactor_THz": 0.053, "log10_of_the_rate_per_second": {"r²SCAN": 0.9, "HSE06": 3.0, "DD-PBE0": 2.9, "HISS": 4.8, "HSE06, relaxed": 3.1}, "range_in_decades": 3.9}}, "notes": ["Much of the cell rearranges on the way, so its barrier and prefactor may depend strongly on the cell's size."]}, {"hop": "the spare oxide ion moves on", "the_spare's_place_moves,_whichever_O_takes_it,_by_Å": 4.19, "saddles_on_the_way": 1, "film's_change": {"furthest_move": "O by 2.29 Å", "move_over_0.5_Å": "6 O and 4 In", "bonds_broken": "6 In–O", "bonds_made": "7 In–O"}, "saddle": {"its_unstable_mode_moves_most": "O", "moving_O's_metals": "In at 2.05 Å (6 O), In at 2.11 Å (5 O)", "atoms_within_3.5_Å_of_the_moving_O_xyz": "O 0.00 0.00 0.00; In -1.18 -0.99 1.35; In -1.67 0.92 -0.92; O -2.07 1.12 1.21; In 0.14 1.79 2.01; O 1.73 2.13 0.43; O 0.52 -0.17 2.73; O -1.57 -0.83 -2.20; O 1.31 0.60 -2.69; O 0.00 -3.04 0.65; In 2.61 1.18 -1.27; O -0.76 2.66 -1.66; O -2.57 -2.12 0.17; In -1.20 -2.95 -1.22; In 2.10 -1.44 2.28", "imaginary_wavenumber_cm⁻¹": 73}, "end": {"it_is": "an oxide ion", "its_anions": [{"atom": "O", "its_metals_(and_how_many_O_each_has)": "In at 2.03 Å (5 O), In at 2.15 Å (5 O), In at 2.28 Å (6 O)", "Bader_charge_e": -1.24}]}, "end_over_the_start_eV": {"r²SCAN": 2.06, "HSE06": 2.0, "DD-PBE0": 2.01, "HISS": 2.06}, "barrier_eV": {"r²SCAN": 2.25, "HSE06": 2.3, "DD-PBE0": 2.3, "HISS": 2.47, "HSE06, relaxed": 2.27}, "barrier's_range_across_methods": {"eV": 0.23, "percent_of_their_mean": 10}, "zero-point_change_eV": -0.02, "rates": {"100 °C": {"prefactor_THz": 58.0, "log10_of_the_rate_per_second": {"HSE06": -17.3, "DD-PBE0": -17.3, "HISS": -19.6, "HSE06, relaxed": -16.9}, "range_in_decades": 2.7}, "250 °C": {"prefactor_THz": 59.0, "log10_of_the_rate_per_second": {"HSE06": -8.3, "DD-PBE0": -8.4, "HISS": -10.1, "HSE06, relaxed": -8.1}, "range_in_decades": 1.9}, "400 °C": {"prefactor_THz": 60.0, "log10_of_the_rate_per_second": {"HSE06": -3.4, "DD-PBE0": -3.4, "HISS": -4.7, "HSE06, relaxed": -3.2}, "range_in_decades": 1.5}}, "notes": ["At the saddle, in r²SCAN, the highest filled level lies over the conduction edge or within 0.3 eV of it, so in a larger cell the band may take its electrons.", "At the end, relaxing in HSE06 led to another structure, with a move of 0.7 Å, so that has no value."]}], "notes": ["The search also has a saddle that r²SCAN converged from a structure to which HSE06 had carried a higher one.", "In r²SCAN, another charge's lowest form lies under the top of every hop that was found, so it may sooner change its charge. Doing so in place may take more."]}, {"charge": "0", "start": {"it_is": "a peroxide ion", "bonds": ["O–O at 1.502 Å"], "its_anions": [{"atom": "O", "its_metals_(and_how_many_O_each_has)": "In at 2.18 Å (5 O), In at 2.48 Å (5 O)", "Bader_charge_e": -0.71}, {"atom": "O", "its_metals_(and_how_many_O_each_has)": "In at 2.15 Å (5 O), In at 2.27 Å (5 O)", "Bader_charge_e": -0.72}]}, "other_charges'_lowest_forms,_with_electrons_at_the_conduction_edge": {"−1": {"away_Å": 1.3, "over_this_start,_with_that_move_but_no_barrier_eV": {"r²SCAN": -0.23, "HSE06": -0.06, "DD-PBE0": -0.34, "HISS": -0.46, "HSE06, relaxed": -0.11}}, "−2": {"away_Å": 1.7, "over_this_start,_with_that_move_but_no_barrier_eV": {"r²SCAN": -0.99, "HSE06": -1.1, "DD-PBE0": -1.66, "HISS": -1.96, "HSE06, relaxed": -1.16}}}, "search": "36 relaxations at neighbouring places, 9 NEBs and 13 saddles, some of which may be the same", "hops": [{"hop": "the O–O bond passes to another pair of O", "saddles_on_the_way": 1, "film's_change": {"furthest_move": "O by 0.92 Å", "move_over_0.5_Å": "3 O and 1 In", "bonds_broken": "3 In–O", "bonds_made": "2 In–O"}, "saddle": {"its_unstable_mode_moves_most": "O", "bonds": ["O–O at 1.878 Å"], "its_anions": [{"atom": "O", "its_metals_(and_how_many_O_each_has)": "In at 2.24 Å (5 O), In at 2.30 Å (5 O), In at 2.44 Å (6 O)", "Bader_charge_e": -0.73}, {"atom": "O", "its_metals_(and_how_many_O_each_has)": "In at 2.09 Å (6 O), In at 2.09 Å (5 O), In at 2.36 Å (6 O), In at 2.55 Å (6 O)", "Bader_charge_e": -0.98}], "moving_O's_metals": "In at 2.24 Å (5 O), In at 2.30 Å (5 O), In at 2.44 Å (6 O)", "atoms_within_3.5_Å_of_the_moving_O_xyz": "O 0.00 0.00 0.00; O -0.53 -1.47 -1.04; O 0.52 1.49 1.41; In 2.15 0.34 0.52; In -1.05 -1.80 0.96; In -0.82 0.53 -2.24; In -0.87 2.76 0.44; O -2.17 1.77 -0.95; O 2.60 -1.49 -0.45; O -0.64 -1.12 2.79; O 1.08 -0.13 -2.96; In 1.21 -2.18 -1.95; O -3.00 -1.41 0.25; In -0.77 0.91 3.13; O -2.30 1.71 1.88", "imaginary_wavenumber_cm⁻¹": 253}, "end": {"it_is": "a peroxide ion", "bonds": ["O–O at 1.501 Å"], "its_anions": [{"atom": "O", "its_metals_(and_how_many_O_each_has)": "In at 2.09 Å (4 O), In at 2.12 Å (6 O), In at 2.59 Å (6 O)", "Bader_charge_e": -0.75}, {"atom": "O", "its_metals_(and_how_many_O_each_has)": "In at 2.24 Å (5 O), In at 2.24 Å (6 O)", "Bader_charge_e": -0.69}]}, "end_over_the_start_eV": {"r²SCAN": 0.53, "HSE06": 0.48, "DD-PBE0": 0.48, "HISS": 0.42, "HSE06, relaxed": 0.48}, "barrier_eV": {"r²SCAN": 0.95, "HSE06": 1.33, "DD-PBE0": 1.33, "HISS": 1.6, "HSE06, relaxed": 1.33}, "barrier's_range_across_methods": {"eV": 0.66, "percent_of_their_mean": 50}, "zero-point_change_eV": -0.04, "rates": {"100 °C": {"prefactor_THz": 14.0, "log10_of_the_rate_per_second": {"r²SCAN": 0.4, "HSE06": -4.8, "DD-PBE0": -4.9, "HISS": -8.5, "HSE06, relaxed": -4.9}, "range_in_decades": 8.9}, "250 °C": {"prefactor_THz": 12.0, "log10_of_the_rate_per_second": {"r²SCAN": 4.0, "HSE06": 0.3, "DD-PBE0": 0.2, "HISS": -2.4, "HSE06, relaxed": 0.2}, "range_in_decades": 6.3}, "400 °C": {"prefactor_THz": 11.0, "log10_of_the_rate_per_second": {"r²SCAN": 6.0, "HSE06": 3.1, "DD-PBE0": 3.1, "HISS": 1.0, "HSE06, relaxed": 3.1}, "range_in_decades": 4.9}}}], "barriers_of_the_other_hops_that_were_found,_in_r²SCAN_at_the_lower_cutoff_eV": [1.36, 1.36, 1.94, 2.23], "notes": ["In r²SCAN, HSE06, DD-PBE0, HISS and relaxed HSE06, another charge's lowest form lies under the top of every hop that was found, so it may sooner change its charge in a film that has free electrons. Doing so in place may take more."]}], "note_on_the_runs": "A run of rough relaxations has up to four, with the time of all and the steps of the longest.", "run_times": ["rough r²SCAN relaxations of a search, in our DFT code, 42 runs (181 atoms): 298 to 1,882 s each on 4 vCPUs (AMD EPYC, Intel Xeon).", "rough r²SCAN bands, with their saddles and descents, in our DFT code, 85 runs (181 atoms): 281 to 8,885 s each on 4 vCPUs (AMD EPYC, Intel Xeon).", "r²SCAN saddle search and single point, in our DFT code, 4 runs (181 atoms): 837 to 1,259 s each on 8 vCPUs (AMD EPYC 9755, Intel Xeon).", "HSE06 saddle search and single point, in our DFT code, 4 runs (181 atoms): 31 to 84 s each on one H100.", "a rough r²SCAN saddle and its descents, in our DFT code (181 atoms): 1,007 s on 4 vCPUs (Intel Xeon).", "single points in HSE06, DD-PBE0, HISS, with the search for lower states, in our DFT code, 6 runs (181 atoms): 38 to 61 s each on one H100.", "r²SCAN relaxation and single point, in our DFT code, 3 runs (181 atoms): 351 to 905 s each on 8 vCPUs (Intel Xeon).", "HSE06 relaxation and single point, in our DFT code, 3 runs (181 atoms): 21 to 33 s each on one H100.", "the whole cell's rough r²SCAN force constants, by finite differences, in our DFT code, 7 runs (181 atoms): 189 to 261 s each on one H100.", "single points in r²SCAN, HSE06, DD-PBE0, HISS, with the search for lower states, in our DFT code, 3 runs (181 atoms): 42 to 59 s each on one H100."]}